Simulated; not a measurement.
{"formula": "FrCuF3", "space_group": "I4/mcm", "property": "relaxed structure and formation energy", "method": {"name": "r²SCAN", "program": "dft", "known_error": "On oxides and halides in our tests, it missed measured formation enthalpies by 0.07 eV per atom and volumes by 1% on average."}, "notes": ["A learned potential took the relaxation's first steps, and DFT finished it. No distortion of lower symmetry was looked for, except any that an order of spins or orbitals brings, so the crystal may be unstable against one.", "The values with spin–orbit coupling rest on a further run, with no atom moved and the spins started along c. All the others leave it out.", "The hull is built from a list of measured and predicted phases of these elements, in the same method. Most of those were relaxed by a learned potential and then loosely by DFT, which in a few left the potential's cell as it was.", "A label such as F1 counts that element's sites, in the structure's order.", "The formation energy is relative to bcc Fr (a calculated form, as the solid has never been made), fcc Cu and F₂ molecules.", "Nearly all the compounds of Fr from which the hull is built are copies of like elements' compounds, so a missing competing phase is likelier than usual.", "Francium has no stable isotope, so this crystal is radioactive.", "Its gap is called direct or indirect in the zone of the magnetic cell, which is twice as large as the crystal's primitive cell and folds its bands.", "r²SCAN can choose the wrong magnetic order, or give one to a crystal that really has none."], "caution": "Some of these results are doubtful; see the notes after them.", "values": {"formation_energy_eV_per_atom": -2.3, "energy_above_hull_meV_per_atom": 9, "band_gap_eV": 2.04, "gap_is_direct": true, "least_direct_gap_eV": 2.04, "density_g_per_cm3": 6.5, "volume_Å3_per_atom": 17.54, "magnetic_order": "antiferromagnetic", "kind_of_order_is_decided_in_this_method": true, "net_moment_μB_per_formula_unit": 0.0, "formation_energy_with_spin_orbit_eV_per_atom": -2.3, "band_gap_with_spin_orbit_eV": 2.03, "dimensions_of_bonding": 3, "is_polar": false, "nearest_neighbours_Å": {"Cu–F": 1.84, "Fr–F": 3.12}, "neighbours": {"Fr": "12 F (8 at 3.12 and 4 at 3.33 Å) [distorted FrF₁₂ cuboctahedron]", "Cu": "4 F (2 at 1.84 and 2 at 1.97 Å) [CuF₄ square]", "F1": "2 Cu at 1.97 Å (180° apart) and 4 Fr at 3.33 Å", "F2": "1 Cu at 1.84 Å and 4 Fr at 3.12 Å"}, "shortest_distances_of_other_pairs_Å": {"Fr–Cu": 3.87, "Fr–Fr": 3.94, "Cu–Cu": 3.94}, "lowest_mixture_of_other_formulas": [{"formula": "Fr7Cu6F19", "space_group": "P2_1/c", "share_of_atoms": 0.8, "formation_energy_eV_per_atom": -2.35, "structure_is_by_analogy": true}, {"formula": "FrCu2F5", "space_group": "P2_1/c", "share_of_atoms": 0.2, "formation_energy_eV_per_atom": -2.141, "structure_is_by_analogy": true}], "energy_above_that_mixture_meV_per_atom": 9}, "structure": {"cell": {"a": 6.67, "c": 7.887}, "sites": [["Fr", "4a", 0, 0, 0.25], ["Cu", "4d", 0, 0.5, 0], ["F", "4b", 0, 0.5, 0.25], ["F", "8h", 0.1952, 0.6952, 0]], "relaxed_in": "r²SCAN", "before_relaxation": {"source": "a guess, made by putting other elements into another crystal's structure, with its cell estimated from like compounds, by learned potentials and a fit to DFT's volumes", "space_group": "I4/mcm", "cell": {"a": 6.539, "c": 7.996}, "sites": [["Fr", "4a", 0, 0, 0.25], ["Cu", "4d", 0, 0.5, 0], ["F", "4b", 0, 0.5, 0.25], ["F", "8h", 0.2024, 0.7024, 0]]}}, "notes_on_the_results": {"notes": ["Through its 4 F, Cu shares corners with 2 Cu (Cu–F–Cu 180°). That count leaves out Fr.", "Another structure of this formula, one built by analogy with a form of KCuF₃, in space group P4/mbm, lies 2 meV per atom above the crystal, which counts as a tie, and has nearly the same volume.", "The relaxed crystal is itself among the listed phases, one built by analogy with a form of RbCuF₃.", "Without a U, the gap in r²SCAN of a compound with moments on an open d shell can be several times too narrow."]}, "run_times": {"relaxation_and_ground_state": ["The learned potential PET-MAD, first guess at the structure, which DFT may not use (10 atoms): 10 s on 4 vCPUs (Intel Xeon).", "r²SCAN single point, 10 runs: from 8 s (10 atoms, 4×4×4 k-mesh, light settings) to 2.4 min (10 atoms, 4×4×4 k-mesh, spin-polarised, light settings) on 4 vCPUs (Intel Xeon), summing to 9.7 min.", "r²SCAN single point (20 atoms, 108 k-points, spin-polarised): 12 s on 16 vCPUs (AMD EPYC).", "r²SCAN relaxation, 2 runs (spin-polarised): 26 s (10 atoms, 5×5×5 k-mesh, 6 steps) and 48 s (20 atoms, 36 k-points, 5 steps) on 16 vCPUs.", "r²SCAN single point with band energies, 2 runs (20 atoms, 108 k-points, spin-polarised): 22 s (bands at 17 k-points) and 26 s (bands at 44 k-points) on 16 vCPUs (AMD EPYC).", "r²SCAN single point with band energies (20 atoms, 3×3×3 k-mesh, bands at 11 k-points, spin-polarised): 25 s on 4 vCPUs (AMD EPYC).", "r²SCAN+SOC single point with band energies (20 atoms, 3×3×3 k-mesh, bands at 11 k-points): 92 s on 16 vCPUs (AMD EPYC).", "Together these used 1.7 vCPU-hours."]}}